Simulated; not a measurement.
{"title": "Ordered monolayers of R–NH₂ (R = 1H,1H,2H,2H-perfluorodecyl) on bare anatase TiO₂(101)", "method": "Plane-wave PAW DFT in VASP 6.6.1, at 0 K with no vibrations. rev-vdW-DF2 relaxed the structures, and r²SCAN+rVV10, optB88-vdW and BEEF-vdW are single points on those. The three vdW-DFs use VASP's recommended PAW datasets at 500 eV, and r²SCAN+rVV10 harder ones at 600 eV. The single points have real-space projectors, a dipole correction and on a metal a finer mesh of k-points than the relaxations. Smearing is Gaussian, of 0.15 eV on a metal and otherwise 0.03, and energies are extrapolated to none. At each density, rigid molecules with extended chains were packed from random starts, the learned potential PET-MAD-S with D3 relaxed and varied the best of those, and DFT relaxed the lowest few. The free molecule is the lowest of up to four conformers, with its chain extended. A second search on the potential began from the lowest arrangements of the heads and their protons that it had found with ethyl tails. Where a layer seemed to lie too high it had a further start, which was built from a like layer with another tail or on a like face, or came from a longer search on the potential.", "known_errors": "This kind of calculation missed our marks against measured monolayers, each of which was compared at its measured density, or else at the one with the lowest energy per molecule. For 33 layers the change of work function was off by 0.5 to 0.6 eV (69 to 87%, by the functional), mostly too negative, which is about as poor as guessing one value. Only 8 of those were measured from a clean face, and there rev-vdW-DF2 was off by 0.4 eV (56%). The tilts of 22 were off by 23° (109%), mostly too large. The thicknesses of 13 were off by 18%, and the densities of 18 by 19%, both mostly too small. The energies are unchecked. A second, harder search of 55 random layers found a packing over 0.1 eV lower for 3 of them, by up to 0.3 eV (16%). It moved their changes of work function, which depend strongly on the packing, by about 0.14 eV (12%) on average, and by up to 1.6 eV. Finer k-points moved 16 layers' energies by at most 0.02 eV (0.3% on average). The layer is a perfect crystal with at most three molecules in its cell, on a flat face. So small a cell can space the heads unevenly, which overstates a layer's crowding. A real layer has disordered chains, domains and pinholes, and may rebuild the face, as thiolates do on Cu, Ag and Au by binding adatoms. The search started from the stated form of the head, with acidic protons free to move, so another form may be lower. No barrier to forming the layer, or to its falling apart, was calculated. The energies leave out the entropy that a gas loses on binding, and any solvent, so they don't by themselves say which density forms. ", "face": {"name": "bare anatase TiO₂(101)", "made": "The slab was cut from the bulk crystal, with 4 corrugated layers, of which the lowest is held. Its back is bare and relaxed. It keeps the lattice constants of r²SCAN+rVV10, and was relaxed again in each layer's own cell."}, "molecule": {"formula": "C₁₀H₆F₁₇N", "smiles": "NCCC(F)(F)C(F)(F)C(F)(F)C(F)(F)C(F)(F)C(F)(F)C(F)(F)C(F)(F)F", "R": "1H,1H,2H,2H-perfluorodecyl"}, "equation": "R–NH₂ → RNH₂*", "notation": "* marks what is on the face, and a negative energy is downhill from the clean face and the gas. A tilt is from the face's normal, and the thickness runs from the clean face's highest atom to each molecule's highest, both other than H, and is averaged over the cell's molecules. The change of work function is that of the vacuum level over the face, against that under the slab. It leaves out band bending.", "layers": [{"molecules_per_nm²": 3.45, "area_per_molecule_Å²": 29.0, "molecules_in_the_cell": 2, "k_points": "2×3", "energy_of_the_equation_per_molecule_eV": {"rev-vdW-DF2": -1.85, "r²SCAN+rVV10": -2.09, "optB88-vdW": -2.42, "BEEF-vdW": -1.83}, "energy_per_area_in_rev-vdW-DF2_eV_per_nm²": -6.4, "change_of_work_function_eV": {"rev-vdW-DF2": -0.98, "r²SCAN+rVV10": -0.99, "optB88-vdW": -0.98, "BEEF-vdW": -0.94}, "tilt_of_each_tail_degrees": [31, 32], "thickness_Å": 13.2, "gauche_bonds_within_the_cell's_tails": 0, "each_molecule's_bonds_to_the_face_Å": ["N–Ti 2.31", "N–Ti 2.31"], "packings_relaxed_with_the_potential": 240, "DFT's_other_packings_above_it_eV_per_molecule": [0.0, 0.05]}, {"molecules_per_nm²": 2.58, "area_per_molecule_Å²": 38.7, "molecules_in_the_cell": 1, "k_points": "3×3", "energy_of_the_equation_per_molecule_eV": {"rev-vdW-DF2": -1.97, "r²SCAN+rVV10": -2.25, "optB88-vdW": -2.54, "BEEF-vdW": -1.84}, "energy_per_area_in_rev-vdW-DF2_eV_per_nm²": -5.1, "change_of_work_function_eV": {"rev-vdW-DF2": -1.32, "r²SCAN+rVV10": -1.33, "optB88-vdW": -1.32, "BEEF-vdW": -1.31}, "tilt_of_each_tail_degrees": [51], "thickness_Å": 10.4, "gauche_bonds_within_the_cell's_tails": 0, "each_molecule's_bonds_to_the_face_Å": ["N–Ti 2.29"], "packings_relaxed_with_the_potential": 234, "DFT's_other_packings_above_it_eV_per_molecule": [0.02, 0.03, 0.04, 0.05]}, {"molecules_per_nm²": 2.07, "area_per_molecule_Å²": 48.4, "molecules_in_the_cell": 2, "k_points": "2×2", "energy_of_the_equation_per_molecule_eV": {"rev-vdW-DF2": -1.96, "r²SCAN+rVV10": -2.25, "optB88-vdW": -2.51, "BEEF-vdW": -1.81}, "energy_per_area_in_rev-vdW-DF2_eV_per_nm²": -4.1, "change_of_work_function_eV": {"rev-vdW-DF2": -1.22, "r²SCAN+rVV10": -1.23, "optB88-vdW": -1.22, "BEEF-vdW": -1.2}, "tilt_of_each_tail_degrees": [64, 57], "thickness_Å": 8.8, "gauche_bonds_within_the_cell's_tails": 0, "each_molecule's_bonds_to_the_face_Å": ["N–Ti 2.29", "N–Ti 2.30"], "packings_relaxed_with_the_potential": 240, "DFT's_other_packings_above_it_eV_per_molecule": [0.03, 0.12]}], "between_the_densities": {"molecules_per_nm²_with_the_lowest_energy_per_molecule": {"rev-vdW-DF2": 2.58, "r²SCAN+rVV10": 2.58, "optB88-vdW": 2.58, "BEEF-vdW": 2.58}, "one_density_is_within_0.05_eV_of_the_lowest_in_every_method": true, "energy_of_each_added_molecule_eV": {"from 2.07 to 2.58 per nm²": {"rev-vdW-DF2": -2.0, "r²SCAN+rVV10": -2.3, "optB88-vdW": -2.7, "BEEF-vdW": -2.0}, "from 2.58 to 3.45 per nm²": {"rev-vdW-DF2": -1.5, "r²SCAN+rVV10": -1.6, "optB88-vdW": -2.0, "BEEF-vdW": -1.8}}, "note": "An added molecule's energy is a small difference between two layers, which magnifies their errors several times."}, "structure_of_one_layer": {"molecules_per_nm²": 3.45, "cell_Å": [[-9.438, 5.124, 0.0], [-1.888, -5.124, 0.0], [0.0, 0.0, 48.0]], "atoms_Å": ["O -1.89 -3.60 1.00 held", "Ti -1.89 -2.00 1.88 held", "O -9.44 3.63 1.66 held", "O -1.89 -0.04 2.40 held", "Ti -1.89 -4.78 2.41 held", "O -1.89 -2.95 3.38 held", "O -9.44 5.03 4.48", "Ti -1.89 -3.48 5.34", "O -9.44 2.07 5.40", "O -1.89 -1.56 5.98", "Ti -9.44 3.94 6.06", "O -1.89 -4.51 6.90", "O -9.44 3.52 8.04", "Ti -1.89 -4.94 8.86", "O -9.44 0.59 8.93", "O -1.89 -3.05 9.55", "Ti -9.44 2.47 9.63", "O -9.44 4.25 10.44", "O -9.43 2.02 11.58", "Ti -9.45 3.85 12.45", "O -1.90 -0.86 12.46", "O -1.89 -4.55 13.28", "Ti -9.46 1.07 13.19", "O -9.46 2.75 13.97", "O -3.78 1.53 1.00 held", "Ti -5.66 -2.00 1.88 held", "O -3.78 -1.50 1.66 held", "O -5.66 -0.04 2.40 held", "Ti -3.78 0.34 2.41 held", "O -5.66 -2.95 3.38 held", "O -3.77 -0.09 4.48", "Ti -3.77 1.65 5.33", "O -3.77 -3.06 5.40", "O -5.66 -1.56 5.98", "Ti -3.77 -1.18 6.06", "O -3.77 0.61 6.89", "O -3.77 -1.60 8.04", "Ti -3.77 0.18 8.85", "O -1.89 0.58 8.94", "O -5.66 -3.04 9.50", "Ti -3.78 -2.66 9.63", "O -3.79 -0.87 10.44", "O -3.80 -3.11 11.59", "Ti -3.78 -1.29 12.43", "O -5.67 -0.89 12.47", "O -3.81 0.58 13.26", "Ti -1.90 1.06 13.20", "O -3.74 -2.38 13.98", "O -7.55 1.53 1.00 held", "Ti -7.55 3.12 1.88 held", "O -7.55 -1.50 1.66 held", "O -9.44 -0.04 2.40 held", "Ti -7.55 0.34 2.41 held", "O -7.55 2.17 3.38 held", "O -7.55 -0.09 4.47", "Ti -7.55 1.67 5.33", "O -5.66 2.07 5.39", "O -7.55 3.56 5.98", "Ti -7.55 -1.18 6.02", "O -7.55 0.62 6.88", "O -7.55 -1.59 8.00", "Ti -7.56 0.21 8.84", "O -5.66 0.59 8.91", "O -7.55 2.08 9.51", "Ti -5.65 2.48 9.54", "O -7.55 -0.87 10.41", "O -5.65 2.03 11.49", "Ti -7.56 -1.24 12.41", "O -9.45 -0.86 12.46", "O -7.53 0.57 13.22", "Ti -5.66 1.10 13.01", "O -5.71 2.71 13.91", "N -2.08 -0.04 15.22", "C -2.81 0.71 16.27", "C -1.86 1.46 17.21", "C -1.17 0.54 18.20", "F -0.23 -0.27 17.55", "F -2.08 -0.31 18.79", "C -0.41 1.30 19.34", "F 0.62 1.99 18.75", "F -1.28 2.21 19.88", "C 0.17 0.42 20.50", "F -0.86 -0.26 21.08", "F 1.04 -0.48 19.95", "C 0.91 1.23 21.63", "F 1.98 1.88 21.08", "F 0.04 2.15 22.12", "C 1.44 0.34 22.82", "F 2.29 -0.59 22.31", "F 0.38 -0.29 23.40", "C 2.20 1.15 23.94", "F 1.42 2.20 24.34", "F 3.36 1.64 23.41", "C 2.54 0.30 25.21", "F 1.38 0.04 25.88", "F 3.12 -0.88 24.84", "C 3.51 1.00 26.22", "F 3.02 2.21 26.59", "F 3.61 0.22 27.32", "F 4.73 1.17 25.69", "H -2.63 -0.86 14.94", "H -1.19 -0.41 15.56", "H -3.46 0.04 16.86", "H -3.46 1.45 15.78", "H -1.10 2.02 16.64", "H -2.45 2.20 17.79", "N -9.21 0.12 15.28", "C -8.39 0.96 16.17", "C -7.78 0.17 17.34", "C -6.87 1.05 18.17", "F -7.55 2.16 18.63", "F -5.81 1.52 17.41", "C -6.26 0.29 19.40", "F -7.30 -0.32 20.06", "F -5.43 -0.68 18.90", "C -5.46 1.15 20.44", "F -4.43 1.76 19.77", "F -6.29 2.10 20.95", "C -4.86 0.32 21.63", "F -5.87 -0.36 22.24", "F -3.96 -0.57 21.12", "C -4.13 1.18 22.73", "F -5.03 2.06 23.26", "F -3.12 1.89 22.14", "C -3.51 0.34 23.90", "F -2.60 -0.54 23.37", "F -4.51 -0.38 24.50", "C -2.78 1.17 25.00", "F -1.67 1.75 24.45", "F -3.61 2.15 25.47", "C -2.31 0.34 26.24", "F -1.57 -0.73 25.87", "F -1.55 1.14 27.03", "F -3.37 -0.09 26.96", "H -10.10 -0.13 15.73", "H -8.73 -0.77 15.06", "H -9.02 1.78 16.54", "H -7.59 1.41 15.57", "H -8.57 -0.23 18.00", "H -7.19 -0.68 16.97"]}, "run_times": ["rev-vdW-DF2 relaxation of a molecule in VASP, with the learned potential PET-MAD-S choosing the steps, 2 runs (34 atoms): 573 to 950 s each on 32 vCPUs (AMD EPYC, Intel Xeon).", "single points of a molecule in VASP, in rev-vdW-DF2, optB88-vdW, BEEF-vdW (34 atoms): 1,063 s on 32 vCPUs (AMD EPYC).", "single points of a molecule in VASP, in r²SCAN+rVV10 (34 atoms): 461 s on 32 vCPUs (AMD EPYC).", "search over packings with the learned potential PET-MAD-S and D3, 12 runs (92 to 188 atoms): 372 to 1,664 s each on 32 vCPUs (AMD EPYC, Intel Xeon).", "rev-vdW-DF2 relaxation in VASP, with the learned potential PET-MAD-S choosing the steps, 17 runs (72 to 188 atoms): 538 to 4,981 s each on 32 vCPUs (AMD EPYC, Intel Xeon).", "single points in VASP, in rev-vdW-DF2, optB88-vdW, BEEF-vdW, 5 runs (72 to 188 atoms): 883 to 3,857 s each on 32 vCPUs (AMD EPYC).", "single points in VASP, in r²SCAN+rVV10, 6 runs (48 to 188 atoms): 847 to 6,020 s each on 32 vCPUs (AMD EPYC).", "single points in VASP, in rev-vdW-DF2, with spin, 3 runs (82 to 188 atoms): 617 to 2,822 s each on 32 vCPUs (AMD EPYC, Intel Xeon).", "search over packings with the learned potential PET-MAD-S and D3, 6 runs (58 to 82 atoms): 244 to 1,499 s each on 16 vCPUs (AMD EPYC).", "rev-vdW-DF2 relaxation in VASP, with the learned potential PET-MAD-S choosing the steps, 2 runs (48 atoms): 397 to 5,595 s each on 16 vCPUs (AMD EPYC).", "single points in VASP, in rev-vdW-DF2, optB88-vdW, BEEF-vdW (48 atoms): 981 s on 16 vCPUs (AMD EPYC)."]}